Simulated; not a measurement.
{"formula": "BaY2Ge3O10", "space_group": "P2_1/m", "property": "lattice thermal conductivity", "of": {"temperature_K": 300}, "method": {"name": "the phonons' Boltzmann equation with three-phonon, four-phonon and isotope scattering, and wave-like tunnelling between branches, on forces from r²SCAN", "program": "The DFT code, phono3py 4.13 and FourPhonon 1.3, with our own scripts for the force constants", "known_error": "In our test of r²SCAN near 300 K on 44 crystals that are bonded in three dimensions, it lay typically 13% above single crystals' measured values and 50% above polycrystals', and one in ten was off by a factor of 2."}, "notes": ["The crystal is taken as perfectly ordered, and any mixing of its elements on one kind of site, as in a solid solution, would usually lower the conductivity, and greatly if their masses differ widely.", "The conductivity is a mean over directions, for the perfect lattice as it is at 0 K, whether or not that survives to this temperature.", "The force constants were fitted to the forces in 70 randomly displaced supercells, with Born charges found by perturbation theory with r²SCAN.", "The strongest bonds set the cubic forces' share, which says little of a loosely held atom.", "The carriers' medians are weighted by the heat that each mode carries, and that of the free path needn't be the product of the other two. These medians follow whichever modes still carry the heat, so more scattering can raise them.", "Branches are counted from the lowest at each wavevector.", "The phonons' mesh has 147 wavevectors, and a listed mode's share of the heat is that of all its equivalent wavevectors together. The modes nearest Γ also stand for the longer waves that the mesh misses, so their shares, and those of the lowest frequencies, depend on the mesh.", "Tunnelling between branches is in the conductivity, and is left out of the shares of the heat and of the medians.", "An element's sites are numbered in the order in which the structure lists them.", "Wavevectors q are in the reciprocal axes of the conventional cell.", "The remaining notes are on the crystal's structure and ground state.", "The gap in r²SCAN is typically 20 to 30% too narrow, by our tests."], "values": {"conductivity_W_per_m_K": 3.0, "conductivity_by_axis_W_per_m_K": {"a": 3.3, "b": 2.5, "c": 3.3}, "principal_conductivities_W_per_m_K": [2.5, 3.0, 3.4], "isotopically_pure_conductivity_W_per_m_K": 3.0, "conductivity_in_100_nm_grains_W_per_m_K": 2.3, "conductivity_by_axis_within_one_100_nm_grain_W_per_m_K": {"a": 2.5, "b": 2.0, "c": 2.4}, "frequency_below_which_heat_is_carried_in_100_nm_grains_cm-1": {"50%": 59, "90%": 231}, "percent_of_heat_by_the_lowest_three_branches_in_100_nm_grains": 51, "lattice_thermal_diffusivity_mm2_per_s": 1.4, "isochoric_heat_capacity_MJ_per_m3_K": 2.15, "heat_carriers": {"median_free_path_nm": 25, "median_speed_km_per_s": 2.4, "median_lifetime_ps": 10, "percent_of_heat_capacity_that_carries_half_the_heat": 0.84}, "frequency_below_which_heat_is_carried_cm-1": {"50%": 49, "90%": 186}, "percent_of_heat_by_frequency_cm-1": {"0 to 50": 52, "50 to 100": 26, "100 to 150": 8, "150 to 200": 5, "200 to 250": 2, "250 to 300": 2, "over 300": 5}, "percent_of_heat_by_branch": {"1": 22, "2": 25, "3": 16, "4": 7, "5": 3, "6": 1, "7 to 96": 27}, "modes_that_carry_the_most_heat": [{"branch": 1, "at": "q = (1/7, 0, 0)", "equivalent_wavevectors": 2, "frequency_cm-1": 25, "speed_km_per_s": 2.8, "lifetime_ps": 62, "percent_of_heat": 4.4}, {"branch": 3, "at": "q = (0, 0, 1/7)", "equivalent_wavevectors": 2, "frequency_cm-1": 42, "speed_km_per_s": 5.6, "lifetime_ps": 19, "percent_of_heat": 4.1}, {"branch": 2, "at": "q = (0, 0, 1/7)", "equivalent_wavevectors": 2, "frequency_cm-1": 20, "speed_km_per_s": 2.8, "lifetime_ps": 72, "percent_of_heat": 3.8}, {"branch": 2, "at": "q = (0, 1/3, 0)", "equivalent_wavevectors": 2, "frequency_cm-1": 29, "speed_km_per_s": 3.2, "lifetime_ps": 24, "percent_of_heat": 2.5}, {"branch": 1, "at": "q = (0, 1/3, 1/7)", "equivalent_wavevectors": 4, "frequency_cm-1": 29, "speed_km_per_s": 3.1, "lifetime_ps": 17, "percent_of_heat": 2.5}, {"branch": 2, "at": "q = (1/7, 0, −1/7)", "equivalent_wavevectors": 2, "frequency_cm-1": 30, "speed_km_per_s": 2.8, "lifetime_ps": 37, "percent_of_heat": 2.5}, {"branch": 3, "at": "q = (1/7, 0, −1/7)", "equivalent_wavevectors": 2, "frequency_cm-1": 58, "speed_km_per_s": 5.3, "lifetime_ps": 10, "percent_of_heat": 2.4}, {"branch": 3, "at": "q = (1/7, 0, 0)", "equivalent_wavevectors": 2, "frequency_cm-1": 45, "speed_km_per_s": 4.5, "lifetime_ps": 13, "percent_of_heat": 2.3}], "heat_capacity_weighted_anharmonic_linewidth_percent_of_frequency": 2.0, "cubic_forces_at_classical_thermal_displacements_percent_of_harmonic": 16, "four_phonon_percent_of_heat_carrying_phonons_scattering": 10, "tunnelling_percent_of_conductivity": 14}, "structure": {"cell": {"a": 5.599, "b": 12.425, "c": 7.001, "beta": 106.41}, "sites": [["Ba", "2e", 0.2344, 0.25, 0.4879], ["Y", "4f", 0.1518, 0.6012, 0.1758], ["Ge", "2e", 0.4199, 0.25, 0.0246], ["Ge", "4f", 0.3052, 0.5523, 0.7017], ["O", "2e", 0.1202, 0.25, 0.8604], ["O", "2e", 0.6583, 0.25, 0.9119], ["O", "4f", 0.1165, 0.5402, 0.8633], ["O", "4f", 0.1358, 0.6174, 0.4875], ["O", "4f", 0.4318, 0.1384, 0.184], ["O", "4f", 0.4479, 0.0686, 0.6809]], "relaxed_in": "r²SCAN", "starting_structure": "a guess, made by putting other elements into another crystal's structure, and relaxing or resizing it with learned potentials"}, "ground_state": {"method": "r²SCAN", "program": "dft", "energy_above_hull_meV_per_atom": 2, "magnetic_order": "none"}, "notes_on_the_results": {"notes": ["The direction of the lowest principal value lies along b.", "The conductivity would be 11% higher without four-phonon scattering, and 1% lower in the relaxation-time approximation.", "Our own correction for the longest sound waves, which phono3py's mesh samples poorly, gives 14% of the conductivity.", "The grains' walls are taken to scatter every phonon. The conductivity in grains includes 0.43 W/(m K) of tunnelling, which was calculated again with the walls' scattering added to the modes' widths. The values by axis within one grain include tunnelling.", "Tunnelling isn't calculated again for the mean values without four-phonon scattering and with one isotope of each element, but is held at 0.43 W/(m K).", "By the fitted force constants, the lowest optical mode at Γ is 61 cm⁻¹, moving the atoms mostly along c, with 35% of its kinetic energy on Y, 29% on Ge (29% on Ge2) and 27% on O; and the lowest mode of the waves that double the cell, at q = (0, 1/2, 0), is 31 cm⁻¹, moving the atoms mostly along c, with 33% of its kinetic energy on Ge (22% on Ge2 and 10% on Ge1), 27% on Y, 24% on O and 16% on Ba. Under 40 cm⁻¹ the fit can be off by tens of cm⁻¹, and can hide a weak instability. A mode can be low because its atoms are heavy, so these shares needn't show which atom is held most loosely.", "A separate calculation of its harmonic spectrum, by frozen waves, found no imaginary mode at its own wavevectors."]}, "run_times": {"this_property": ["Drawing of randomly displaced supercells: 4 s on 4 vCPUs (AMD EPYC).", "r²SCAN single point, 74 runs: from 8 s (160 atoms, 1 k-point) to 69 s (160 atoms, 6 k-points) on 16 vCPUs, summing to 27 min.", "r²SCAN DFPT permittivity and Born charges with their ground state (32 atoms, 24 k-points, further k-points of its own for the field's response): 33 s on 16 vCPUs (Intel Xeon).", "phono3py and FourPhonon, phonon Boltzmann transport with three-phonon scattering and randomly sampled four-phonon processes, after a fit of force constants to given forces (32 atoms, 147 three-phonon q-points): 13 min on 16 vCPUs (AMD EPYC).", "Together these used 11 vCPU-hours."]}}